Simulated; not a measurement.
{"material": "amorphous Sb₂₃Si₁₈Ge₁₂Te₂₆.₃Se₂₀.₇", "family": "chalcogenide glasses", "design": {"Ge": 12, "As": 0, "Sb": 23, "Si": 18, "Ga": 0, "chalcogens": {"Te": 56, "Se": 44}}, "nominal_atomic_percent": {"Sb": 23, "Si": 18, "Ge": 12, "Te": 26.32, "Se": 20.68}, "method": "One small cell of this glass, which a learned potential quenched from the melt. r²SCAN-D3 in the DFT code relaxed the atoms without spin, in a cell whose volume the potential had set, and HSE06 was run on the result. A gap lies between a cell's highest filled and lowest empty levels at Γ. The gap without tail states leaves about four orbitals per hundred atoms out of each band. The formation energy is from the elements' crystals, with no correction. The quench is many orders of magnitude faster than any real melt's, and the glass has no hydrogen or pores, so a deposited film may be denser or lighter. This composition may crystallise or unmix when it is really melted. In tests r²SCAN-D3 lowered the potential's resting cells by 20 to 75 meV/atom, so the potential's structures are approximate.", "check_against_measurements": "None of these values has been checked against measurements.", "atoms_in_the_cell": {"Ge": 10, "Sb": 18, "Se": 16, "Si": 14, "Te": 21}, "shows_crystalline_order": false, "formation_energy_ev_per_atom": -0.058, "r2scan_gap_ev": 0.367, "r2scan_gap_without_tail_states_ev": 1.258, "hse06_gap_ev": 0.641, "hse06_gap_without_tail_states_ev": 1.61, "relaxation": {"converged": true, "steps": 17, "energy_change_ev": -1.892, "largest_force_left_ev_per_angstrom": 0.039}, "structure_from_the_learned_potential": {"cubic_cell_side_angstrom": 13.671, "positions_angstrom": {"Ge": [[1.383, 13.568, 11.967], [0.546, 12.403, 6.11], [1.676, 11.704, 2.524], [2.999, 10.635, 0.708], [9.109, 10.592, 12.921], [7.963, 11.309, 9.196], [9.461, 9.341, 9.605], [3.263, 8.029, 4.699], [6.158, 4.559, 10.758], [5.259, 5.597, 1.572]], "Sb": [[8.315, 0.224, 4.901], [6.502, 11.882, 3.733], [7.736, 6.066, 0.468], [3.778, 7.871, 0.755], [4.171, 1.462, 2.45], [5.757, 5.649, 5.968], [2.22, 7.023, 12.146], [1.595, 7.537, 2.584], [4.505, 13.647, 4.923], [1.354, 0.741, 2.216], [1.385, 4.692, 2.425], [11.493, 3.863, 1.172], [11.444, 1.079, 4.361], [3.959, 4.138, 3.557], [9.163, 7.014, 2.76], [4.123, 7.696, 10.038], [13.553, 4.575, 4.939], [9.073, 4.681, 4.548]], "Se": [[6.341, 1.608, 5.86], [7.26, 12.481, 11.179], [12.724, 6.8, 9.322], [3.704, 0.405, 12.591], [0.348, 12.323, 8.521], [9.706, 8.465, 11.794], [11.654, 0.358, 1.828], [11.288, 1.498, 10.672], [11.573, 10.251, 8.892], [5.788, 8.991, 11.71], [12.115, 11.477, 5.32], [13.271, 10.506, 2.191], [8.542, 1.986, 13.042], [3.858, 4.08, 9.85], [6.056, 10.682, 7.876], [10.008, 5.063, 11.359]], "Si": [[11.746, 4.827, 9.887], [13.037, 2.99, 10.491], [4.573, 12.138, 13.433], [9.45, 2.84, 11.127], [11.348, 6.606, 7.463], [11.366, 3.65, 3.783], [1.651, 0.275, 9.456], [8.877, 3.738, 0.812], [10.633, 11.113, 6.999], [9.29, 7.792, 7.766], [2.931, 4.515, 11.89], [11.625, 11.8, 1.314], [5.364, 11.201, 11.439], [4.424, 11.404, 9.296]], "Te": [[7.529, 2.522, 9.554], [12.56, 7.216, 5.32], [11.589, 6.622, 1.354], [7.182, 6.579, 8.36], [11.442, 11.853, 12.503], [2.578, 9.757, 8.885], [3.101, 6.357, 6.73], [10.825, 4.133, 7.612], [0.881, 3.038, 12.542], [1.458, 10.791, 12.286], [4.03, 0.144, 8.639], [2.485, 10.861, 4.968], [9.068, 9.431, 5.847], [9.564, 10.471, 1.979], [0.799, 2.461, 8.49], [4.865, 3.682, 13.359], [7.699, 2.828, 2.874], [5.893, 7.872, 4.194], [9.297, 13.154, 7.728], [0.844, 1.197, 4.99], [6.548, 12.956, 1.123]]}}, "structure_relaxed_by_dft": {"cubic_cell_side_angstrom": 13.671, "positions_angstrom": {"Ge": [[1.214, 13.463, 12.277], [0.935, 12.294, 6.712], [1.947, 11.443, 2.307], [3.026, 10.468, 0.284], [9.093, 10.917, 13.091], [7.951, 11.367, 8.859], [9.36, 9.379, 9.586], [3.122, 7.96, 4.229], [6.244, 4.831, 10.547], [5.21, 5.575, 1.282]], "Sb": [[8.274, 0.17, 4.921], [6.064, 11.814, 4.2], [7.845, 6.098, 0.673], [3.445, 7.664, 0.478], [4.44, 1.378, 2.416], [5.662, 5.622, 5.736], [2.027, 7.044, 11.76], [1.287, 7.273, 2.311], [4.406, 0.365, 5.107], [1.682, 0.501, 2.185], [1.236, 4.447, 2.572], [11.536, 3.888, 1.331], [11.633, 0.885, 4.511], [4.029, 4.13, 3.3], [9.077, 6.906, 3.116], [3.989, 7.838, 9.73], [13.577, 4.484, 5.19], [9.133, 4.494, 4.751]], "Se": [[6.49, 1.471, 6.239], [7.327, 12.494, 10.86], [12.525, 6.95, 9.521], [3.657, 0.285, 12.901], [13.483, 12.867, 8.782], [9.364, 8.722, 11.819], [11.588, 0.343, 1.955], [11.269, 1.594, 10.849], [11.531, 10.285, 9.115], [5.84, 8.912, 11.274], [12.626, 11.193, 5.602], [13.419, 10.507, 2.289], [8.419, 2.072, 13.22], [3.965, 4.222, 9.499], [5.955, 10.993, 7.585], [10.015, 5.096, 11.617]], "Si": [[11.678, 4.916, 10.049], [13.002, 3.106, 10.601], [4.717, 11.986, 13.31], [9.397, 2.899, 11.312], [11.321, 6.606, 7.554], [11.462, 3.503, 3.926], [1.445, 0.402, 9.813], [8.918, 3.726, 1.042], [10.947, 11.029, 7.058], [9.27, 7.844, 7.735], [2.943, 4.562, 11.53], [11.727, 11.76, 1.383], [5.455, 11.178, 11.22], [4.356, 11.584, 9.163]], "Te": [[7.561, 2.62, 9.64], [12.561, 7.188, 5.446], [11.435, 6.713, 1.568], [6.982, 6.867, 8.019], [11.548, 12.041, 12.611], [2.53, 9.975, 8.524], [3.034, 6.53, 6.446], [10.784, 4.148, 7.8], [1.044, 3.089, 12.507], [1.531, 10.665, 11.904], [3.797, 0.337, 8.846], [2.845, 10.575, 4.665], [9.191, 9.584, 5.908], [9.879, 10.242, 2.077], [0.79, 2.638, 8.655], [4.917, 3.803, 12.933], [7.621, 2.859, 3.049], [5.752, 7.744, 3.808], [9.536, 13.145, 7.582], [0.889, 1.029, 4.923], [6.619, 12.092, 1.304]]}}, "run_times": ["a learned potential's quench at 0.5 K/ps in LAMMPS, 4 melts to a run, 4 runs (399 to 401 atoms): 5,082 to 7,469 s each on 4 vCPUs (AMD EPYC).", "a learned potential's quench of 6 small cells in LAMMPS (79 atoms): 197 s on 4 vCPUs (AMD EPYC).", "r²SCAN-D3 relaxation, 6 runs (77 to 80 atoms): 121 to 629 s each on 16 vCPUs (AMD EPYC, Intel Xeon).", "r²SCAN-D3 single point, 6 runs (77 to 80 atoms): 13 to 20 s each on 16 vCPUs (AMD EPYC, Intel Xeon).", "HSE06 single point, 6 runs (77 to 80 atoms): 25 to 80 s each on 16 vCPUs (AMD EPYC)."]}